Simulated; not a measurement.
{"material": "F-43m AlP(110) on C2/c Y₂GeO₅(20-1)", "family": "junctions of semiconductors and insulators", "design": {"substrate": "Y2GeO5", "film": "AlP", "fit": 1}, "method": "One abrupt interface between two stoichiometric slabs in vacuum, at 0 K, with the film strained to the substrate. Indices are on the axes of each space group's standard setting. Each crystal was relaxed beforehand in r²SCAN+rVV10 in VASP. The learned potential PET-MAD ranked its faces and endings, and with D3 chose the arrangement, and but for magnetic metals and some other magnets set the film's thinning and inner displacements and each slab's far face, which DFT holds as they are. r²SCAN+rVV10 in our DFT code (PAW, 480 eV, dipole correction) relaxed up to 6 Å on each side of the interface, and the same atoms of each slab alone, for up to three pairs of endings. The values are those of the pair with the highest work of separation less the cost of its two cuts, which is the potential's less what the bare slabs gain in DFT. Band edges are those of the unstrained bulk crystals in HSE06, plus any spin–orbit shift from r²SCAN in VASP, lined up by the atoms' potentials in each slab's middle, and followed to the interface along any field there.", "check_against_measurements": {"summary": "The valence offsets were compared with published measurements on 103 pairs, whatever face was measured, and the conduction offsets on 40, many of them derived from measured gaps. They were 0.91 and 0.93 eV off (root mean square). Half of the valence offsets were within 0.38 eV, but 19 missed by over 1 eV, and the worst by 3.9 eV. Sorted afterwards, those with a face that is said to be made neutral by a partly filled plane, or with a warning of a field, did no better than predicting no change, and those with a gap of over 6 eV were about 1.2 eV off. The work and the dipole are unchecked. About a fifth of the library was added after this comparison: most of its magnets, ordered alloys and semimetals, every crystal of over 24 atoms, and those with Pr, Nd or a noble gas.", "properties": {"valence offset": {"bar": "missed, with a mean error in a change of 0.92 eV, against a bar of 0.35 and 1.76 for predicting no change", "least_change_taken_as_resolved": "0.95 eV"}, "conduction offset": {"bar": "missed, with a mean error in a change of 0.70 eV, against a bar of 0.35 and 1.42 for predicting no change", "least_change_taken_as_resolved": "0.95 eV"}}}, "known_limit": "Our DFT code often warns that a k-mesh, which is shifted off Γ, lacks the crystal's symmetry. For 107 bulk crystals with that warning, the HSE06 gaps were within 0.1 eV of VASP's. Its effect on the slabs is untested.", "warnings": ["Only those faces of Y₂GeO₅ that have small cells were tried, so it may have one of lower energy.", "Nothing tests how far the two crystals would react in time, or whether this interface could be grown. Other faces, endings or oxygen contents can give very different values."], "caution": "Some of these results are doubtful; see the notes after them.", "substrate": {"formula": "Y2GeO5", "space_group": "C2/c", "lattice_lengths_A": [14.874, 6.804, 10.409], "face": "(20-1)", "cells_in_the_ending": 1, "outer_planes_before_relaxing": "O, YO at 1.2 Å, YGeO at 1.5 Å, O₂ at 1.8 Å", "on_the_relaxed_bare_face": "each element's outermost atom lies at a depth of 0.0 Å for O, 1.1 Å for Y and 1.2 Å for Ge", "hse06_gap_eV": 5.86, "r2scan_rvv10_gap_without_spin_orbit_coupling_eV": 4.73, "spin_orbit_coupling_included": true, "bare_ionisation_energy_eV": 7.55, "bare_electron_affinity_eV": 1.69}, "film": {"formula": "AlP", "space_group": "F-43m", "lattice_lengths_A": [5.464, 5.464, 5.464], "face": "(110)", "cells_in_the_ending": 1, "outer_planes_before_relaxing": "AlP, AlP at 1.9 Å", "on_the_relaxed_bare_face": "each element's outermost atom lies at a depth of 0.0 Å for P and 0.6 Å for Al", "note": "The lattice lengths are the unstrained crystal's, and the bare levels the strained film's.", "hse06_gap_eV": 2.27, "r2scan_rvv10_gap_without_spin_orbit_coupling_eV": 1.86, "spin_orbit_coupling_included": false, "bare_ionisation_energy_eV": 6.21, "bare_electron_affinity_eV": 3.95}, "fit": "6 cells of AlP(110) on 2 of Y₂GeO₅(20-1), with [1-1-2] along [010], in 123.1 Å² and 280 atoms; the film is strained by +1.7% and −4.4% in the plane and +0.8% along its normal", "values": {"valence_offset_eV": 2.16, "conduction_offset_eV": -1.43, "work_of_separation_J_per_m2": 1.21, "shortest_distance_across_A": 1.73, "interface_dipole_eV": 0.83, "alignment": "straddling (type I), with the lower conduction edge in AlP and the higher valence edge in AlP"}, "standard_errors": {}, "definitions": {"valence_offset_eV": "The film's valence edge less the substrate's.", "conduction_offset_eV": "The film's conduction edge less the substrate's.", "work_of_separation_J_per_m2": "The energy to part the interface into two relaxed slabs, with the film still strained.", "shortest_distance_across_A": "The shortest distance between an atom of the substrate and one of the film.", "interface_dipole_eV": "How far joining raises the film's levels against the substrate's, from where a common vacuum level puts them."}, "search": ["the learned potential PET-MAD, with D3's dispersion, relaxed 32 placings, and has a work of separation of 1.22 J/m² for this one", "Y₂GeO₅ ends, before relaxing and in one cell of its face, in O, YO at 1.2 Å, YGeO at 1.5 Å, O₂ at 1.8 Å", "AlP ends, before relaxing and in one cell of its face, in AlP, AlP at 1.9 Å"], "other_endings": [], "bonding": "shortest distance across 1.73 Å (Al–O, the film's atom first); contacts within 1.17 times their covalent radii and 0.7 Å of both atoms' shortest: Al–O 2.4 per nm² at 1.73–1.78 Å, P–Ge 0.8 per nm² at 2.39 Å, P–Y 2.4 per nm² at 2.84–3.27 Å, Al–Y 1.6 per nm² at 3.38–3.47 Å", "structure": {"cell_A": [[6.804, 0.0, 0.0], [0.0, 18.089, 0.0], [0.0, 0.0, 50.4]], "symbols": "O O Y O Y Ge O O O O Ge Y O Y O O O O Y O Y Ge O O O O Ge Y O Y O O O O Y O Y Ge O O O O Ge Y O Y O O O O Y O Y Ge O O O O Ge Y O Y O O O O Y O Y Ge O O O O Ge Y O Y O O O O Y O Y Ge O O O O Ge Y O Y O O O O Y O Y Ge O O O O Ge Y O Y O O O O Y O Y Ge O O O O Ge Y O Y O O O O Y O Y Ge O O O O Ge Y O Y O O O O Y O Y Ge O O O O Ge Y O Y O O Al P Al P Al P Al P Al P Al P Al P Al P Al P Al P Al P Al P Al P Al P Al P Al P Al P Al P Al P Al P Al P Al P Al P Al P Al P Al P Al P Al P Al P Al P Al P Al P Al P Al P Al P Al P Al P Al P Al P Al P Al P Al P Al P Al P Al P Al P Al P Al P Al P Al P Al P Al P Al P Al P Al P Al P Al P Al P Al P Al P", "substrate_atoms": 160, "positions_from_the_learned_potential_A": [[0.3, 5.42, 6.67], [6.48, 1.49, 7.39], [1.76, 0.9, 7.76], [1.78, 3.17, 7.81], [6.46, 3.69, 7.92], [0.66, 6.6, 7.86], [4.33, 4.53, 8.22], [6.33, 7.99, 7.76], [3.59, 1.7, 8.8], [6.78, 5.78, 9.32], [3.14, 3.41, 8.86], [4.58, 6.67, 8.92], [2.24, 7.18, 8.44], [5.42, 0.47, 8.98], [4.22, 8.91, 9.38], [5.96, 2.58, 9.89], [2.55, 3.97, 10.4], [4.05, 6.58, 10.96], [1.68, 5.99, 11.12], [2.0, 8.64, 11.26], [4.26, 8.83, 11.59], [6.18, 2.99, 11.55], [2.87, 0.81, 11.76], [0.08, 4.54, 11.93], [0.01, 7.14, 12.21], [0.49, 1.87, 12.27], [0.65, 8.76, 12.42], [2.51, 2.92, 12.43], [4.77, 3.1, 12.62], [5.05, 5.7, 12.74], [2.73, 5.16, 12.96], [4.46, 7.79, 13.55], [4.46, 0.21, 14.03], [2.73, 2.84, 14.61], [5.05, 2.3, 14.83], [4.77, 4.9, 14.95], [2.51, 5.08, 15.15], [4.05, 8.29, 15.16], [0.49, 6.13, 15.31], [0.01, 0.86, 15.37], [6.79, 3.41, 15.84], [2.91, 7.19, 15.9], [6.16, 5.03, 16.05], [0.89, 8.24, 16.06], [5.44, 8.42, 16.25], [1.75, 1.97, 16.38], [4.07, 1.44, 16.6], [2.35, 4.07, 17.18], [5.75, 5.52, 17.66], [0.67, 8.16, 18.24], [5.15, 7.62, 18.46], [2.03, 1.17, 18.59], [4.29, 1.35, 18.78], [2.75, 4.56, 18.79], [6.31, 2.41, 18.94], [3.43, 6.16, 19.02], [3.43, 8.74, 19.51], [3.85, 3.46, 19.59], [0.64, 1.28, 19.66], [5.89, 4.52, 19.67], [1.33, 4.73, 19.81], [1.65, 7.3, 19.98], [6.09, 6.8, 20.26], [4.54, 0.35, 20.77], [1.12, 1.75, 21.25], [6.22, 4.52, 21.81], [1.78, 3.86, 21.96], [1.42, 6.48, 22.12], [5.92, 6.69, 22.38], [4.1, 0.81, 22.39], [3.91, 7.77, 22.82], [3.43, 2.42, 22.62], [3.75, 5.1, 22.72], [6.39, 8.8, 23.18], [2.79, 6.49, 23.22], [0.95, 0.9, 23.33], [5.54, 1.11, 23.35], [5.32, 3.44, 23.4], [0.65, 3.04, 23.53], [2.1, 6.17, 24.76], [3.7, 14.47, 6.67], [3.07, 10.54, 7.39], [5.16, 9.95, 7.76], [5.18, 12.21, 7.81], [3.06, 12.73, 7.92], [4.06, 15.65, 7.86], [0.92, 13.57, 8.22], [2.93, 17.04, 7.76], [0.19, 10.74, 8.8], [3.38, 14.82, 9.32], [6.55, 12.46, 8.86], [1.18, 15.72, 8.92], [5.64, 16.23, 8.44], [2.02, 9.51, 8.98], [0.81, 17.95, 9.38], [2.55, 11.63, 9.89], [5.95, 13.02, 10.4], [0.65, 15.63, 10.96], [5.08, 15.04, 11.12], [5.4, 17.69, 11.26], [0.86, 17.87, 11.59], [2.77, 12.04, 11.55], [6.28, 9.85, 11.76], [3.48, 13.59, 11.93], [3.41, 16.18, 12.21], [3.89, 10.91, 12.27], [4.05, 17.8, 12.42], [5.91, 11.97, 12.43], [1.37, 12.15, 12.62], [1.65, 14.74, 12.74], [6.13, 14.21, 12.96], [1.05, 16.84, 13.55], [1.05, 9.25, 14.03], [6.13, 11.88, 14.61], [1.65, 11.35, 14.83], [1.37, 13.94, 14.95], [5.91, 14.12, 15.15], [0.65, 17.33, 15.16], [3.89, 15.18, 15.31], [3.41, 9.91, 15.37], [3.39, 12.45, 15.84], [6.31, 16.23, 15.9], [2.75, 14.07, 16.05], [4.29, 17.28, 16.06], [2.03, 17.46, 16.25], [5.15, 11.02, 16.38], [0.67, 10.48, 16.6], [5.75, 13.11, 17.18], [2.35, 14.57, 17.66], [4.07, 17.2, 18.24], [1.75, 16.66, 18.46], [5.44, 10.22, 18.59], [0.89, 10.4, 18.78], [6.16, 13.61, 18.79], [2.91, 11.45, 18.94], [6.77, 15.22, 19.02], [0.03, 17.74, 19.49], [0.48, 12.51, 19.56], [4.06, 10.36, 19.7], [2.51, 13.56, 19.71], [4.78, 13.74, 19.91], [5.01, 16.33, 20.05], [2.71, 15.77, 20.28], [0.99, 9.37, 20.79], [4.49, 10.83, 21.32], [2.86, 13.4, 21.9], [5.13, 12.95, 22.07], [4.77, 15.52, 22.43], [2.4, 15.66, 22.53], [0.7, 9.93, 22.41], [0.43, 16.77, 23.31], [6.78, 11.51, 22.62], [0.15, 14.1, 22.93], [2.83, 17.8, 22.84], [6.09, 15.5, 23.65], [4.33, 9.88, 23.39], [2.21, 10.31, 23.21], [1.8, 12.6, 23.62], [4.34, 12.04, 24.21], [2.4, 14.65, 24.52], [4.43, 0.63, 43.1], [6.48, 17.88, 43.73], [0.68, 0.4, 41.68], [2.95, 17.79, 41.57], [4.11, 0.4, 39.63], [6.38, 17.79, 39.67], [0.69, 0.39, 37.71], [2.95, 17.78, 37.71], [4.09, 0.39, 35.76], [6.36, 17.78, 35.76], [0.69, 0.39, 33.82], [2.95, 17.78, 33.82], [4.09, 0.39, 31.87], [6.36, 17.78, 31.87], [0.69, 0.37, 29.98], [2.94, 17.76, 29.94], [4.03, 0.32, 27.93], [6.29, 17.72, 28.08], [1.05, 0.6, 26.74], [2.99, 17.85, 25.91], [2.16, 3.64, 43.1], [4.21, 2.8, 43.73], [5.22, 3.41, 41.68], [0.68, 2.71, 41.57], [1.84, 3.41, 39.63], [4.11, 2.72, 39.67], [5.23, 3.4, 37.71], [0.69, 2.7, 37.71], [1.83, 3.4, 35.76], [4.09, 2.7, 35.76], [5.23, 3.4, 33.82], [0.69, 2.7, 33.82], [1.83, 3.4, 31.87], [4.09, 2.7, 31.87], [5.25, 3.41, 30.0], [0.68, 2.69, 29.98], [1.83, 3.42, 28.06], [4.06, 2.63, 28.12], [5.6, 3.58, 26.73], [0.81, 2.74, 26.08], [4.43, 9.67, 43.1], [6.48, 8.83, 43.73], [0.68, 9.44, 41.68], [2.95, 8.74, 41.57], [4.11, 9.44, 39.63], [6.38, 8.75, 39.67], [0.69, 9.43, 37.71], [2.95, 8.73, 37.71], [4.09, 9.43, 35.76], [6.36, 8.73, 35.76], [0.69, 9.43, 33.82], [2.95, 8.73, 33.82], [4.09, 9.43, 31.87], [6.36, 8.73, 31.87], [0.73, 9.42, 29.94], [3.01, 8.77, 29.91], [4.18, 9.54, 27.97], [6.41, 8.7, 27.97], [1.09, 9.62, 26.43], [3.21, 8.82, 26.01], [6.7, 6.66, 43.1], [1.94, 5.82, 43.73], [2.95, 6.43, 41.68], [5.22, 5.73, 41.57], [6.38, 6.42, 39.63], [1.84, 5.73, 39.67], [2.96, 6.42, 37.71], [5.22, 5.72, 37.71], [6.36, 6.42, 35.76], [1.82, 5.72, 35.76], [2.96, 6.42, 33.82], [5.22, 5.72, 33.82], [6.36, 6.42, 31.87], [1.82, 5.72, 31.87], [2.99, 6.45, 29.95], [5.26, 5.73, 29.87], [6.39, 6.39, 27.84], [1.85, 5.73, 28.04], [3.06, 6.49, 26.19], [5.28, 5.66, 25.8], [2.16, 12.69, 43.1], [4.21, 11.85, 43.73], [5.22, 12.46, 41.68], [0.68, 11.76, 41.57], [1.84, 12.45, 39.63], [4.11, 11.76, 39.67], [5.23, 12.45, 37.71], [0.69, 11.75, 37.71], [1.83, 12.45, 35.76], [4.09, 11.75, 35.76], [5.23, 12.45, 33.82], [0.69, 11.75, 33.82], [1.83, 12.45, 31.87], [4.09, 11.75, 31.87], [5.21, 12.45, 29.87], [0.67, 11.74, 29.92], [1.76, 12.47, 27.94], [4.07, 11.86, 27.86], [5.11, 12.49, 25.75], [0.57, 11.78, 26.02], [6.7, 15.7, 43.1], [1.94, 14.86, 43.73], [2.95, 15.47, 41.68], [5.22, 14.77, 41.57], [6.38, 15.47, 39.63], [1.84, 14.78, 39.67], [2.96, 15.46, 37.71], [5.22, 14.76, 37.71], [6.36, 15.46, 35.76], [1.82, 14.76, 35.76], [2.96, 15.46, 33.82], [5.22, 14.76, 33.82], [6.36, 15.46, 31.87], [1.82, 14.76, 31.87], [2.98, 15.44, 29.91], [5.26, 14.77, 29.87], [6.45, 15.43, 27.89], [1.89, 14.77, 27.92], [2.97, 15.49, 25.92], [5.32, 14.88, 25.83]], "relaxed_positions_A": [[0.3, 5.42, 6.67], [6.48, 1.49, 7.39], [1.76, 0.9, 7.76], [1.78, 3.17, 7.81], [6.46, 3.69, 7.92], [0.66, 6.6, 7.86], [4.33, 4.53, 8.22], [6.33, 7.99, 7.76], [3.59, 1.7, 8.8], [6.78, 5.78, 9.32], [3.14, 3.41, 8.86], [4.58, 6.67, 8.92], [2.24, 7.18, 8.44], [5.42, 0.47, 8.98], [4.22, 8.91, 9.38], [5.96, 2.58, 9.89], [2.55, 3.97, 10.4], [4.05, 6.58, 10.96], [1.68, 5.99, 11.12], [2.0, 8.64, 11.26], [4.26, 8.83, 11.59], [6.18, 2.99, 11.55], [2.87, 0.81, 11.76], [0.08, 4.54, 11.93], [0.01, 7.14, 12.21], [0.49, 1.87, 12.27], [0.65, 8.76, 12.42], [2.51, 2.92, 12.43], [4.77, 3.1, 12.62], [5.05, 5.7, 12.74], [2.73, 5.16, 12.96], [4.46, 7.79, 13.55], [4.46, 0.21, 14.03], [2.73, 2.84, 14.61], [5.05, 2.3, 14.83], [4.77, 4.9, 14.95], [2.51, 5.08, 15.15], [4.05, 8.29, 15.16], [0.49, 6.13, 15.31], [0.01, 0.86, 15.37], [6.79, 3.41, 15.84], [2.91, 7.19, 15.9], [6.16, 5.03, 16.05], [0.89, 8.24, 16.06], [5.44, 8.42, 16.25], [1.75, 1.97, 16.38], [4.07, 1.44, 16.6], [2.35, 4.07, 17.18], [5.75, 5.52, 17.66], [0.67, 8.16, 18.24], [5.15, 7.62, 18.46], [2.03, 1.17, 18.59], [4.29, 1.35, 18.78], [2.75, 4.56, 18.79], [6.31, 2.41, 18.94], [3.42, 6.17, 19.01], [3.43, 8.73, 19.51], [3.85, 3.45, 19.58], [0.64, 1.28, 19.66], [5.89, 4.52, 19.67], [1.33, 4.73, 19.81], [1.66, 7.3, 19.98], [6.1, 6.8, 20.26], [4.54, 0.35, 20.76], [1.1, 1.77, 21.24], [6.22, 4.52, 21.81], [1.77, 3.87, 21.96], [1.42, 6.47, 22.11], [5.91, 6.69, 22.38], [4.1, 0.81, 22.38], [3.91, 7.78, 22.82], [3.42, 2.42, 22.59], [3.74, 5.1, 22.71], [6.4, 8.8, 23.19], [2.79, 6.5, 23.21], [0.95, 0.9, 23.31], [5.54, 1.11, 23.34], [5.3, 3.43, 23.4], [0.65, 3.04, 23.54], [2.1, 6.18, 24.76], [3.7, 14.47, 6.67], [3.07, 10.54, 7.39], [5.16, 9.95, 7.76], [5.18, 12.21, 7.81], [3.06, 12.73, 7.92], [4.06, 15.65, 7.86], [0.92, 13.57, 8.22], [2.93, 17.04, 7.76], [0.19, 10.74, 8.8], [3.38, 14.82, 9.32], [6.55, 12.46, 8.86], [1.18, 15.72, 8.92], [5.64, 16.23, 8.44], [2.02, 9.51, 8.98], [0.81, 17.95, 9.38], [2.55, 11.63, 9.89], [5.95, 13.02, 10.4], [0.65, 15.63, 10.96], [5.08, 15.04, 11.12], [5.4, 17.69, 11.26], [0.86, 17.87, 11.59], [2.77, 12.04, 11.55], [6.28, 9.85, 11.76], [3.48, 13.59, 11.93], [3.41, 16.18, 12.21], [3.89, 10.91, 12.27], [4.05, 17.8, 12.42], [5.91, 11.97, 12.43], [1.37, 12.15, 12.62], [1.65, 14.74, 12.74], [6.13, 14.21, 12.96], [1.05, 16.84, 13.55], [1.05, 9.25, 14.03], [6.13, 11.88, 14.61], [1.65, 11.35, 14.83], [1.37, 13.94, 14.95], [5.91, 14.12, 15.15], [0.65, 17.33, 15.16], [3.89, 15.18, 15.31], [3.41, 9.91, 15.37], [3.39, 12.45, 15.84], [6.31, 16.23, 15.9], [2.75, 14.07, 16.05], [4.29, 17.28, 16.06], [2.03, 17.46, 16.25], [5.15, 11.02, 16.38], [0.67, 10.48, 16.6], [5.75, 13.11, 17.18], [2.35, 14.57, 17.66], [4.07, 17.2, 18.24], [1.75, 16.66, 18.46], [5.44, 10.22, 18.59], [0.89, 10.4, 18.78], [6.16, 13.61, 18.79], [2.91, 11.45, 18.94], [6.77, 15.23, 19.01], [0.03, 17.74, 19.49], [0.49, 12.51, 19.54], [4.06, 10.36, 19.7], [2.52, 13.56, 19.72], [4.78, 13.74, 19.91], [5.0, 16.32, 20.05], [2.71, 15.77, 20.27], [0.98, 9.36, 20.79], [4.49, 10.83, 21.32], [2.87, 13.41, 21.9], [5.13, 12.96, 22.08], [4.78, 15.52, 22.43], [2.41, 15.66, 22.53], [0.7, 9.93, 22.41], [0.44, 16.78, 23.32], [6.78, 11.51, 22.61], [0.16, 14.11, 22.92], [2.83, 17.8, 22.83], [6.1, 15.5, 23.65], [4.34, 9.88, 23.39], [2.21, 10.31, 23.21], [1.82, 12.6, 23.62], [4.32, 12.05, 24.2], [2.4, 14.64, 24.51], [4.44, 0.63, 43.13], [6.49, 17.88, 43.76], [0.69, 0.4, 41.71], [2.96, 17.79, 41.6], [4.12, 0.39, 39.66], [6.38, 17.79, 39.7], [0.7, 0.39, 37.74], [2.96, 17.78, 37.74], [4.1, 0.39, 35.79], [6.36, 17.78, 35.79], [0.7, 0.39, 33.84], [2.96, 17.78, 33.84], [4.1, 0.39, 31.9], [6.36, 17.78, 31.9], [0.69, 0.37, 29.99], [2.95, 17.76, 29.95], [4.02, 0.32, 27.93], [6.27, 17.71, 28.09], [1.04, 0.6, 26.77], [2.98, 17.85, 25.9], [2.17, 3.64, 43.13], [4.22, 2.8, 43.76], [5.22, 3.41, 41.71], [0.69, 2.71, 41.6], [1.85, 3.41, 39.66], [4.12, 2.72, 39.7], [5.24, 3.4, 37.74], [0.69, 2.7, 37.74], [1.83, 3.4, 35.79], [4.1, 2.7, 35.79], [5.24, 3.4, 33.84], [0.69, 2.7, 33.84], [1.83, 3.4, 31.9], [4.1, 2.7, 31.9], [5.26, 3.41, 30.02], [0.7, 2.69, 30.0], [1.85, 3.43, 28.08], [4.07, 2.64, 28.13], [5.61, 3.6, 26.76], [0.84, 2.75, 26.1], [4.44, 9.67, 43.13], [6.49, 8.83, 43.76], [0.69, 9.44, 41.71], [2.96, 8.74, 41.6], [4.12, 9.44, 39.66], [6.38, 8.75, 39.7], [0.7, 9.43, 37.74], [2.96, 8.73, 37.74], [4.1, 9.43, 35.79], [6.36, 8.73, 35.79], [0.7, 9.43, 33.84], [2.96, 8.73, 33.84], [4.1, 9.43, 31.9], [6.36, 8.73, 31.9], [0.73, 9.42, 29.96], [3.01, 8.78, 29.92], [4.17, 9.54, 27.97], [6.41, 8.71, 27.97], [1.08, 9.59, 26.39], [3.21, 8.83, 26.0], [6.71, 6.66, 43.13], [1.95, 5.82, 43.76], [2.96, 6.43, 41.71], [5.22, 5.73, 41.6], [6.38, 6.42, 39.66], [1.85, 5.73, 39.7], [2.97, 6.42, 37.74], [5.23, 5.72, 37.74], [6.37, 6.42, 35.79], [1.83, 5.72, 35.79], [2.97, 6.42, 33.84], [5.23, 5.72, 33.84], [6.37, 6.42, 31.9], [1.83, 5.72, 31.9], [2.99, 6.45, 29.97], [5.26, 5.73, 29.89], [6.39, 6.39, 27.85], [1.85, 5.74, 28.05], [3.06, 6.49, 26.18], [5.29, 5.66, 25.79], [2.17, 12.69, 43.13], [4.22, 11.85, 43.76], [5.22, 12.46, 41.71], [0.69, 11.76, 41.6], [1.85, 12.45, 39.66], [4.12, 11.76, 39.7], [5.24, 12.45, 37.74], [0.69, 11.75, 37.74], [1.83, 12.45, 35.79], [4.1, 11.75, 35.79], [5.24, 12.45, 33.84], [0.69, 11.75, 33.84], [1.83, 12.45, 31.9], [4.1, 11.75, 31.9], [5.2, 12.45, 29.89], [0.67, 11.75, 29.94], [1.75, 12.45, 27.95], [4.07, 11.87, 27.86], [5.09, 12.49, 25.73], [0.55, 11.77, 26.02], [6.71, 15.7, 43.13], [1.95, 14.86, 43.76], [2.96, 15.47, 41.71], [5.22, 14.77, 41.6], [6.38, 15.47, 39.66], [1.85, 14.78, 39.7], [2.97, 15.46, 37.74], [5.23, 14.76, 37.74], [6.37, 15.46, 35.79], [1.83, 14.76, 35.79], [2.97, 15.46, 33.84], [5.23, 14.76, 33.84], [6.37, 15.46, 31.9], [1.83, 14.76, 31.9], [2.98, 15.44, 29.92], [5.26, 14.77, 29.88], [6.45, 15.42, 27.89], [1.89, 14.77, 27.93], [2.96, 15.48, 25.91], [5.31, 14.88, 25.82]], "largest_force_eV_per_A": 0.045}, "notes_on_the_results": {"warnings": ["The joined cell has rearranged, moving an atom of O in Y₂GeO₅ by 3.8 Å, and another search could end elsewhere.", "The crystals have begun to react or mix, and the values include that. These atoms have lost at least half of their shortest bonds to their own crystal, and are bonded to the other: 1 O of Y₂GeO₅ (from Ge to Al)."]}, "run_times": ["structure search with the learned potential PET-MAD and D3 (280 atoms): 1,266 s on 16 vCPUs (AMD EPYC).", "r²SCAN+rVV10 potentials and edges of a bulk crystal in our DFT code, 2 runs (2 to 32 atoms): 12 to 24 s each on 16 vCPUs (AMD EPYC, Intel Xeon).", "HSE06 band edges of a bulk crystal in our DFT code (32 atoms): 8 s on 60 vCPUs (AMD EPYC).", "HSE06 band edges of a bulk crystal in our DFT code (2 atoms): 4 s on 16 vCPUs (AMD EPYC).", "r²SCAN+rVV10 relaxation of a slab in our DFT code (280 atoms): 338 s on 60 vCPUs (AMD EPYC).", "r²SCAN+rVV10 single point of a slab in our DFT code (280 atoms): 174 s on 60 vCPUs (AMD EPYC).", "r²SCAN+rVV10 relaxation of a slab in our DFT code, 2 runs (120 to 160 atoms): 53 to 258 s each on 16 vCPUs (AMD EPYC).", "r²SCAN+rVV10 single point of a slab in our DFT code, 2 runs (120 to 160 atoms): 51 to 175 s each on 16 vCPUs (AMD EPYC)."]}